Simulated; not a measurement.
{"material": "I4/mmm BaO₂(110) on Pc Ag₂ZnSiO₄(010)", "family": "junctions of semiconductors and insulators", "design": {"substrate": "Ag2ZnSiO4", "film": "BaO2", "fit": 1}, "method": "One abrupt interface between two stoichiometric slabs in vacuum, at 0 K, with the film strained to the substrate. Indices are on the axes of each space group's standard setting. Each crystal was relaxed beforehand in r²SCAN+rVV10 in VASP. The learned potential PET-MAD ranked its faces and endings, and with D3 chose the arrangement, and but for magnetic metals and some other magnets set the film's thinning and inner displacements and each slab's far face, which DFT holds as they are. r²SCAN+rVV10 in our DFT code (PAW, 480 eV, dipole correction) relaxed up to 6 Å on each side of the interface, and the same atoms of each slab alone, for up to three pairs of endings. The values are those of the pair with the highest work of separation less the cost of its two cuts, which is the potential's less what the bare slabs gain in DFT. Band edges are those of the unstrained bulk crystals in HSE06, plus any spin–orbit shift from r²SCAN in VASP, lined up by the atoms' potentials in each slab's middle, and followed to the interface along any field there.", "check_against_measurements": {"summary": "The valence offsets were compared with published measurements on 103 pairs, whatever face was measured, and the conduction offsets on 40, many of them derived from measured gaps. They were 0.91 and 0.93 eV off (root mean square). Half of the valence offsets were within 0.38 eV, but 19 missed by over 1 eV, and the worst by 3.9 eV. Sorted afterwards, those with a face that is said to be made neutral by a partly filled plane, or with a warning of a field, did no better than predicting no change, and those with a gap of over 6 eV were about 1.2 eV off. The work and the dipole are unchecked. About a fifth of the library was added after this comparison: most of its magnets, ordered alloys and semimetals, every crystal of over 24 atoms, and those with Pr, Nd or a noble gas.", "properties": {"valence offset": {"bar": "missed, with a mean error in a change of 0.92 eV, against a bar of 0.35 and 1.76 for predicting no change", "least_change_taken_as_resolved": "0.95 eV"}, "conduction offset": {"bar": "missed, with a mean error in a change of 0.70 eV, against a bar of 0.35 and 1.42 for predicting no change", "least_change_taken_as_resolved": "0.95 eV"}}}, "known_limit": "Our DFT code often warns that a k-mesh, which is shifted off Γ, lacks the crystal's symmetry. For 107 bulk crystals with that warning, the HSE06 gaps were within 0.1 eV of VASP's. Its effect on the slabs is untested.", "warnings": ["Nothing tests how far the two crystals would react in time, or whether this interface could be grown. Other faces, endings or oxygen contents can give very different values."], "substrate": {"formula": "Ag2ZnSiO4", "space_group": "Pc", "lattice_lengths_A": [5.418, 5.459, 8.739], "face": "(010)", "cells_in_the_ending": 1, "outer_planes_before_relaxing": "AgZnO, O at 0.3 Å, AgSiO at 0.8 Å, O at 1.4 Å", "on_the_relaxed_bare_face": "each element's outermost atom lies at a depth of 0.0 Å for O, 0.4 Å for Ag, 0.7 Å for Zn and 0.8 Å for Si", "hse06_gap_eV": 2.18, "r2scan_rvv10_gap_without_spin_orbit_coupling_eV": 0.99, "spin_orbit_coupling_included": true, "bare_ionisation_energy_eV": 6.98, "bare_electron_affinity_eV": 4.8}, "film": {"formula": "BaO2", "space_group": "I4/mmm", "lattice_lengths_A": [3.79, 3.79, 6.813], "face": "(110)", "cells_in_the_ending": 1, "outer_planes_before_relaxing": "BaO₂, BaO₂ at 2.7 Å", "on_the_relaxed_bare_face": "each element's outermost atom lies at a depth of 0.0 Å for O and 0.0 Å for Ba", "note": "The lattice lengths are the unstrained crystal's, and the bare levels the strained film's.", "hse06_gap_eV": 3.86, "r2scan_rvv10_gap_without_spin_orbit_coupling_eV": 2.68, "spin_orbit_coupling_included": true, "bare_ionisation_energy_eV": 4.53, "bare_electron_affinity_eV": 0.68}, "fit": "2 cells of BaO₂(110) on 1 of Ag₂ZnSiO₄(010), with [1-10] along [100], in 37.6 Å² and 122 atoms; the film is strained by +2.5% and +0.6% in the plane and −0.5% along its normal", "values": {"valence_offset_eV": 0.58, "conduction_offset_eV": 2.26, "work_of_separation_J_per_m2": 0.93, "shortest_distance_across_A": 2.0, "interface_dipole_eV": -1.86, "alignment": "staggered (type II), with the lower conduction edge in Ag₂ZnSiO₄ and the higher valence edge in BaO₂"}, "standard_errors": {}, "definitions": {"valence_offset_eV": "The film's valence edge less the substrate's.", "conduction_offset_eV": "The film's conduction edge less the substrate's.", "work_of_separation_J_per_m2": "The energy to part the interface into two relaxed slabs, with the film still strained.", "shortest_distance_across_A": "The shortest distance between an atom of the substrate and one of the film.", "interface_dipole_eV": "How far joining raises the film's levels against the substrate's, from where a common vacuum level puts them."}, "search": ["the learned potential PET-MAD, with D3's dispersion, relaxed 32 placings, and has a work of separation of 0.93 J/m² for this one", "Ag₂ZnSiO₄ ends, before relaxing and in one cell of its face, in AgZnO, O at 0.3 Å, AgSiO at 0.8 Å, O at 1.4 Å", "BaO₂ ends, before relaxing and in one cell of its face, in BaO₂, BaO₂ at 2.7 Å"], "other_endings": [], "bonding": "shortest distance across 2.00 Å (O–Zn, the film's atom first); contacts within 1.17 times their covalent radii and 0.7 Å of both atoms' shortest: O–Zn 2.7 per nm² at 2.00 Å, Ba–O 8.0 per nm² at 2.89–2.99 Å, Ba–Ag 2.7 per nm² at 3.17 Å, Ba–Si 2.7 per nm² at 3.36 Å", "structure": {"cell_A": [[5.418, 0.0, 0.0], [-0.117, 6.947, 0.0], [0.0, 0.0, 57.6]], "symbols": "O Zn Ag O O Ag Si O O Si Ag O O Ag Zn O O Zn Ag O O Ag Si O O Si Ag O O Ag Zn O O Zn Ag O O Ag Si O O Si Ag O O Ag Zn O O Zn Ag O O Ag Si O O Si Ag O O Ag Zn O O Zn Ag O O Ag Si O O Si Ag O O Ag Zn O Ba O O Ba O O Ba O O Ba O O Ba O O Ba O O Ba O O Ba O O Ba O O Ba O O Ba O O Ba O O Ba O O Ba O O", "substrate_atoms": 80, "positions_from_the_learned_potential_A": [[2.25, 6.5, 6.85], [0.16, 3.64, 7.57], [0.22, 0.05, 7.31], [1.98, 3.81, 7.2], [4.33, 5.03, 7.58], [2.63, 1.66, 7.34], [2.71, 5.21, 7.69], [4.94, 2.0, 8.3], [2.27, 5.39, 9.29], [-0.01, 1.7, 9.85], [-0.05, 5.24, 10.01], [1.58, 1.45, 9.96], [4.6, 0.39, 10.39], [2.7, 3.42, 10.39], [2.59, 6.92, 10.44], [5.01, 3.04, 10.72], [2.24, 6.5, 12.33], [-0.03, 3.46, 12.58], [-0.05, 6.92, 12.62], [1.87, 3.85, 12.65], [4.27, 4.94, 13.11], [2.66, 1.72, 13.12], [2.66, 5.18, 13.21], [4.98, 1.95, 13.73], [2.21, 5.43, 14.76], [0.01, 1.7, 15.29], [5.31, 5.2, 15.38], [1.62, 1.47, 15.39], [4.64, 0.38, 15.85], [2.72, 3.45, 15.88], [2.62, 6.93, 15.92], [5.01, 3.03, 16.17], [2.24, 6.5, 17.79], [-0.03, 3.46, 18.04], [-0.05, 6.92, 18.08], [1.87, 3.85, 18.11], [4.27, 4.94, 18.57], [2.66, 1.72, 18.58], [2.66, 5.18, 18.67], [4.98, 1.95, 19.19], [2.21, 5.43, 20.22], [0.01, 1.7, 20.75], [5.31, 5.2, 20.83], [1.62, 1.47, 20.85], [4.64, 0.38, 21.31], [2.72, 3.45, 21.33], [2.62, 6.93, 21.38], [5.01, 3.03, 21.63], [2.24, 6.5, 23.25], [-0.03, 3.46, 23.5], [-0.05, 6.92, 23.54], [1.87, 3.85, 23.57], [4.27, 4.94, 24.02], [2.66, 1.72, 24.04], [2.66, 5.18, 24.13], [4.98, 1.95, 24.65], [2.21, 5.43, 25.68], [0.01, 1.7, 26.21], [5.31, 5.2, 26.29], [1.62, 1.47, 26.31], [4.64, 0.38, 26.77], [2.72, 3.45, 26.79], [2.62, 6.93, 26.84], [5.01, 3.03, 27.09], [2.33, 6.49, 28.72], [5.33, 3.38, 28.99], [-0.04, 6.66, 28.92], [1.82, 3.85, 29.02], [4.21, 4.81, 29.64], [2.71, 1.73, 29.32], [2.62, 5.16, 29.63], [5.1, 1.74, 30.02], [2.03, 5.43, 31.14], [5.12, 1.5, 31.65], [5.12, 4.8, 32.09], [1.25, 1.35, 32.23], [4.46, 0.07, 32.07], [2.12, 3.27, 31.68], [2.45, 6.87, 32.38], [4.31, 2.69, 32.4], [2.83, 3.77, 50.75], [2.88, 1.04, 50.74], [2.77, 6.5, 50.74], [2.89, 0.3, 48.14], [2.83, 4.52, 48.17], [2.83, 3.03, 48.17], [0.19, 0.3, 45.47], [2.93, 1.04, 45.47], [2.74, 6.51, 45.47], [2.9, 0.3, 42.8], [2.87, 4.52, 42.8], [2.8, 3.03, 42.8], [0.19, 0.3, 40.13], [2.93, 1.04, 40.13], [2.74, 6.51, 40.14], [2.87, 0.28, 37.5], [2.85, 4.51, 37.39], [2.85, 3.02, 37.44], [0.1, 0.35, 34.74], [2.82, 0.9, 34.94], [2.56, 6.48, 34.35], [0.18, 0.3, 50.75], [0.11, 4.51, 50.74], [0.12, 3.03, 50.74], [0.12, 3.77, 48.14], [0.18, 1.05, 48.17], [0.06, 6.5, 48.17], [2.84, 3.78, 45.47], [0.16, 4.52, 45.47], [0.09, 3.03, 45.47], [0.13, 3.78, 42.8], [0.22, 1.04, 42.8], [0.03, 6.51, 42.8], [2.84, 3.78, 40.13], [0.16, 4.52, 40.13], [0.09, 3.03, 40.14], [0.14, 3.81, 37.45], [0.16, 1.04, 37.48], [0.04, 6.5, 37.44], [2.91, 3.6, 34.72], [0.14, 4.47, 34.69], [0.2, 3.03, 35.02]], "relaxed_positions_A": [[2.25, 6.5, 6.85], [0.16, 3.64, 7.57], [0.22, 0.05, 7.31], [1.98, 3.81, 7.2], [4.33, 5.03, 7.58], [2.63, 1.66, 7.34], [2.71, 5.21, 7.69], [4.94, 2.0, 8.3], [2.27, 5.39, 9.29], [-0.01, 1.7, 9.85], [-0.05, 5.24, 10.01], [1.58, 1.45, 9.96], [4.6, 0.39, 10.39], [2.7, 3.42, 10.39], [2.59, 6.92, 10.44], [5.01, 3.04, 10.72], [2.24, 6.5, 12.33], [-0.03, 3.46, 12.58], [-0.05, 6.92, 12.62], [1.87, 3.85, 12.65], [4.27, 4.94, 13.11], [2.66, 1.72, 13.12], [2.66, 5.18, 13.21], [4.98, 1.95, 13.73], [2.21, 5.43, 14.76], [0.01, 1.7, 15.29], [5.31, 5.2, 15.38], [1.62, 1.47, 15.39], [4.64, 0.38, 15.85], [2.72, 3.45, 15.88], [2.62, 6.93, 15.92], [5.01, 3.03, 16.17], [2.24, 6.5, 17.79], [-0.03, 3.46, 18.04], [-0.05, 6.92, 18.08], [1.87, 3.85, 18.11], [4.27, 4.94, 18.57], [2.66, 1.72, 18.58], [2.66, 5.18, 18.67], [4.98, 1.95, 19.19], [2.21, 5.43, 20.22], [0.01, 1.7, 20.75], [5.31, 5.2, 20.83], [1.62, 1.47, 20.85], [4.64, 0.38, 21.31], [2.72, 3.45, 21.33], [2.62, 6.93, 21.38], [5.01, 3.03, 21.63], [2.24, 6.5, 23.25], [-0.03, 3.46, 23.5], [-0.05, 6.92, 23.54], [1.87, 3.85, 23.57], [4.27, 4.94, 24.02], [2.66, 1.72, 24.04], [2.66, 5.18, 24.13], [4.98, 1.95, 24.65], [2.21, 5.43, 25.68], [0.01, 1.7, 26.21], [5.31, 5.2, 26.29], [1.62, 1.47, 26.31], [4.64, 0.38, 26.77], [2.72, 3.45, 26.79], [2.62, 6.93, 26.84], [5.01, 3.03, 27.09], [2.32, 6.52, 28.73], [5.34, 3.39, 29.0], [-0.03, 6.66, 28.93], [1.83, 3.87, 29.0], [4.21, 4.83, 29.59], [2.73, 1.76, 29.35], [2.63, 5.18, 29.61], [5.11, 1.74, 30.0], [2.05, 5.42, 31.13], [5.12, 1.51, 31.63], [5.09, 4.82, 32.15], [1.25, 1.37, 32.19], [4.47, 0.07, 32.03], [2.08, 3.29, 31.68], [2.46, 6.88, 32.37], [4.29, 2.69, 32.36], [2.81, 3.76, 50.74], [2.87, 1.03, 50.73], [2.75, 6.49, 50.73], [2.87, 0.29, 48.12], [2.82, 4.51, 48.16], [2.81, 3.02, 48.15], [0.17, 0.3, 45.46], [2.92, 1.04, 45.46], [2.72, 6.5, 45.46], [2.88, 0.3, 42.79], [2.86, 4.51, 42.79], [2.78, 3.03, 42.79], [0.17, 0.3, 40.12], [2.92, 1.04, 40.12], [2.72, 6.5, 40.12], [2.85, 0.28, 37.5], [2.84, 4.5, 37.36], [2.84, 3.02, 37.44], [0.1, 0.32, 34.75], [2.82, 0.87, 34.92], [2.57, 6.45, 34.32], [0.16, 0.29, 50.74], [0.1, 4.51, 50.73], [0.1, 3.02, 50.73], [0.11, 3.77, 48.12], [0.17, 1.04, 48.16], [0.04, 6.5, 48.15], [2.82, 3.77, 45.46], [0.15, 4.51, 45.46], [0.07, 3.03, 45.46], [0.11, 3.77, 42.79], [0.21, 1.04, 42.79], [0.01, 6.5, 42.79], [2.82, 3.77, 40.12], [0.15, 4.51, 40.12], [0.07, 3.03, 40.12], [0.13, 3.8, 37.45], [0.15, 1.04, 37.48], [0.03, 6.5, 37.42], [2.9, 3.59, 34.72], [0.13, 4.46, 34.69], [0.19, 3.01, 35.01]], "largest_force_eV_per_A": 0.015}, "run_times": ["structure search with the learned potential PET-MAD and D3 (122 atoms): 310 s on 16 vCPUs (AMD EPYC).", "r²SCAN+rVV10 potentials and edges of a bulk crystal in our DFT code, 2 runs (3 to 16 atoms): 4 to 14 s each on 16 vCPUs (Intel Xeon).", "HSE06 band edges of a bulk crystal in our DFT code, 2 runs (3 to 16 atoms): 8 to 18 s each on 16 vCPUs (AMD EPYC).", "r²SCAN+rVV10 relaxation of a slab in our DFT code, 3 runs (42 to 122 atoms): 35 to 499 s each on 16 vCPUs (AMD EPYC).", "r²SCAN+rVV10 single point of a slab in our DFT code, 3 runs (42 to 122 atoms): 13 to 195 s each on 16 vCPUs (AMD EPYC)."]}